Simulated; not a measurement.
{"series": "Clean interfaces of hcp Co(0001) with liners and caps", "what_changes": "the partner, with the strain and turn that fit it", "about": "These values are gathered from the members' own records, and the series may have further members that aren't given here. A pair of members is compared in the methods that have both. The methods disagree on it if two put it in opposite orders, each by more than any stated margin, and it's otherwise too close to tell if one is within that margin. Signs are counted likewise. A percentage is null where the mean size is within the margin. Agreement between methods doesn't show that they're right.", "quantities": [{"quantity": "the work of adhesion, in J/m²", "methods_and_checks": ["The other methods are single points on those structures, scaled to their own volumes of the wire. This sort missed its lab check, of works of adhesion. Differences between pairs were off by 1.35 J/m², or 143% of their measured size. Ours was the weakest of the one to three interfaces that we calculated for a pair. Those are at 0 K, and their bare faces can be far more reactive than real ones, while most measurements were made hot."], "members": [{"member": "coherent interface of hcp Co(0001) with two sheets of graphene"}, {"member": "coincidence interface of hcp Co(0001) with N-terminated TiN(111)"}, {"member": "coincidence interface of hcp Co(0001) with β-Si3N4(0001)"}, {"member": "coincidence interface of hcp Co(0001) with Ru(0001)"}, {"member": "coincidence interface of hcp Co(0001) with Ti-terminated TiN(111)"}, {"member": "coincidence interface of hcp Co(0001) with Ta-terminated WC-type TaN(0001)"}]}]}